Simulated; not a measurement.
{"formula": "Li6WP4", "space_group": "P6_3mc", "property": "band gap", "method": {"name": "HSE06, without phonons or spin–orbit coupling, but for the values that name the coupling", "program": "dft", "known_error": "In our tests on 150 semiconductors to which it gave 1 to 4 eV, HSE06 missed the measured gap by 0.3 eV on average, and was up to about 1 eV too narrow in ionic ones."}, "notes": ["The change that spin–orbit coupling makes to the gap is from HSE06 made self-consistent with it."], "values": {"band_gap_eV": 1.75, "gap_type": "direct", "valence_top_at": "Γ", "conduction_bottom_at": "Γ", "least_direct_gap_eV": 1.75, "band_gap_with_spin_orbit_eV": 1.75, "least_direct_gap_with_spin_orbit_eV": 1.75}, "structure": {"cell": {"a": 8.299, "c": 6.503}, "sites": [["Li", "6c", 0.1555, 0.8445, 0], ["Li", "6c", 0.4643, 0.5357, 0.3445], ["W", "2b", "1/3", "2/3", 0.7194], ["P", "2b", "1/3", "2/3", 0.0719], ["P", "6c", 0.1827, 0.8173, 0.6093]], "relaxed_in": "r²SCAN", "starting_structure": "a guess, made by putting other elements into another crystal's structure, and relaxing or resizing it with learned potentials"}, "ground_state": {"method": "r²SCAN", "program": "dft", "energy_above_hull_meV_per_atom": 9, "band_gap_eV": 1.49, "band_gap_with_spin_orbit_eV": 1.46, "magnetic_order": "none"}, "run_times": {"this_property": ["HSE06 single point with band energies, 2 runs (22 atoms): 8 s (12 k-points, bands at 1 k-point) and 44 s (4×4×4 k-mesh, bands at 4 k-points) on 16 vCPUs (AMD EPYC).", "HSE06+SOC single point with band energies (22 atoms, 12 k-points, bands at 1 k-point): 48 s on 16 vCPUs (AMD EPYC).", "Together these used 27 vCPU-minutes."]}}